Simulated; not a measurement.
{"reaction": "AlF3 + TiCl4 → AlClF2 + TiCl3F", "what": "Exchange of ligands in the gas: F on Al changes places with Cl on the Ti of TiCl4.", "about": "One reaction of two uncharged molecules in the gas. The first is a precursor for atomic layer or chemical vapour deposition, a fragment of one or the product of its earlier exchanges, and the other a co-reactant, etchant, by-product or radical that it may meet. Such reactions run where doses overlap, and are only analogues of those on a surface. The reaction was listed by rule, so the same pair may react faster in another way, and its molecules may never have been made. Each is taken as a monomer, though some, such as BH3 and many of Al's, dimerise. Formulas show which atoms are joined, and no multiple bonds.", "method": {"program": "PySCF 2.15.1, in Gaussian basis sets with density fitting. Elements beyond Kr have scalar-relativistic core potentials, and lighter ones no relativity.", "search": "The learned potential OrbMol-v2 searched each molecule's shapes, conformers and spins. It sought the path from random guesses with the bonds half made, and by drawing the free molecules together, and followed each saddle down on both sides. Isomers of one complex are taken to interconvert freely.", "structures": "The lowest few forms of each molecule and the lowest path's saddles were relaxed in ωB97X-D3(BJ), in def2-TZVP with def2-SVP on C and H. So were that path's intermediates, and the reactants' complex and the deepest one where the potential binds them by over 34 kJ/mol, in one whole spin. That functional also gave the harmonic vibrations (by finite differences), the dipoles, the Mayer bond orders and the Hirshfeld charges, whose free atoms are spherical, spin-restricted Hartree–Fock ones.", "energies": "Single points on those structures in def2-TZVPD, with no counterpoise correction. ωB97M-V is the main method, and each molecule has the spin that is lowest in it. Open shells are unrestricted, and so is a singlet saddle, pair's complex or molecule with a partly filled d shell, where ωB97X-D3(BJ) finds that lower. Those states were tested for stability only in that functional, from which the others start. The d⁰ molecules of Cr, Ru and Os were tested too, unless a doubt says otherwise, but are taken as open shells only where all four functionals prefer that by 8 kJ/mol or more, since exact exchange favours it. Other singlet molecules are restricted and untested. r²SCAN has no exact exchange, and usually puts barriers too low. Spin–orbit coupling is left out, but for the levels of free O, OH and halogen atoms, which are from separate first-order PBE0 runs in our DFT code.", "CCSD(T)": "On restricted Hartree–Fock orbitals with a frozen core, in def2-TZVPP, plus MP2's change on going to def2-QZVPP. It isn't extrapolated to a complete basis. Transition metals' outer s and p shells, and the d shells of Ga to Br and In to I, are correlated in these valence bases with no counterpoise correction, which overbinds their saddles and complexes (by up to 26 kJ/mol, or 39%, in a few tests in MP2).", "thermal_terms": "Ideal gases at 1 bar, of rigid rotors with unscaled harmonic vibrations, each in one conformer. The entropy of modes under about 100 cm⁻¹ is damped by Grimme's formula. All the methods share these terms.", "rates": "Transition-state theory from the free reactants over each saddle, with Eckart's tunnelling. That is in series with their meeting, as hard spheres 5 Å across, and with the products' parting, by detailed balance with such a meeting (or for a single product, with its falling apart at kT/h). They're forward rates, in the limit of high pressure, with any complex in a steady state. An error of 10 kJ/mol changes one eightfold at 300 °C. The shared entropies' error can be tenfold too, and isn't in the spread."}, "known_errors": ["Against measurements on small molecules, ωB97M-V missed three of our five marks. Its reaction enthalpies are off by 7 kJ/mol on average (8%) in 27 cases with no transition metal, which passed, and by 20 (24%) in 14 with one, which missed. Its 16 rates of abstraction are off threefold on average, which passed. Its 12 other rates are off twentyfold, and their changes between like cases by 106%, which missed. The worst are its only two of transition metals: Ti(NMe2)4 with NH3 is ten million times too slow, for no known reason, and Fe(CO)4 with H2, which changes spin, 20,000 times too fast. Its 20 activation energies are off by 7 kJ/mol (42%), which missed. In that order CCSD(T), which lacks that Ti case, is off by 6%, 16%, elevenfold, eightfold and 21%. Four more cases have no calculated rate. Nearly all the rates are of silanes and germanes, and none is of Mo, W, Ru, Rh or Ir, nor of an exchange between centres, a silylation, an addition to an oxo or a transfer of O.", "In 47 random cases with a rate, most of them small, a separate search from other random starts gave one over ten times higher in 1 (2%), by 300,000 times, and over ten times lower in 2.", "DFT refines only the potential's lowest saddle for a stage, unless that fails. "], "molecules": {"AlF3": {"spin": "singlet", "reacting_bonds": ["Al–F 1.64 Å, order 1.15"], "charges_e": ["Al +0.86"], "dipole_D": 0.0, "symmetry_number": 6}, "TiCl4": {"spin": "singlet", "reacting_bonds": ["Ti–Cl 2.16 Å, order 1.20"], "dipole_D": 0.0, "symmetry_number": 12}, "AlClF2": {"spin": "singlet", "reacting_bonds": ["Al–Cl 2.06 Å, order 1.27"], "charges_e": ["Al +0.75"], "dipole_D": 0.44, "symmetry_number": 2}, "TiCl3F": {"spin": "singlet", "reacting_bonds": ["Ti–F 1.73 Å, order 1.03"], "dipole_D": 0.19, "symmetry_number": 3}}, "reaction_enthalpy_at_298_K_kJ_mol": {"ωB97M-V": -5.2, "PW6B95-D3(BJ)": 2.0, "PBE0-D3(BJ)": -1.6, "r²SCAN-D4": -3.1, "CCSD(T)": 10.7, "range": "15.9 kJ/mol, of values near zero", "signs": "differ"}, "of_which_zero_point_kJ_mol": -0.1, "reaction_entropy_at_298_K_J_mol_K": 22.3, "ωB97M-V_reaction_free_energy_at_1_bar_kJ_mol": {"100 °C": -13.6, "200 °C": -16.0, "300 °C": -18.5, "400 °C": -21.0}, "paths": [{"whole_spin": "singlet", "tries": 64, "path": "The lowest found. A lower one may exist.", "stages": [{"no_barrier": "On the potential the free reactants can fall together into an intermediate with both the old and the new bonds with no barrier. ωB97X-D3(BJ) single points at 21 places on that approach, from +0 to -113 kJ/mol over those molecules in their lowest spins, show none over 4 kJ/mol, though one between two of them wouldn't show, and that functional and basis tend to bind more than ωB97M-V does."}, {"no_barrier": "On the potential the free products can fall together into an intermediate with both the old and the new bonds with no barrier. ωB97X-D3(BJ) single points at 20 places on that approach, from +0 to -108 kJ/mol over those molecules in their lowest spins, show none over 4 kJ/mol, though one between two of them wouldn't show, and that functional and basis tend to bind more than ωB97M-V does."}], "lowest_complexes_found": [{"what": "the products' complex", "enthalpy_over_the_free_reactants_at_298_K_kJ_mol": {"ωB97M-V": -110.4, "PW6B95-D3(BJ)": -108.4, "PBE0-D3(BJ)": -104.5, "r²SCAN-D4": -114.1, "range": "9.6 kJ/mol, 9% of their mean size", "signs": "agree"}, "entropy_at_298_K_J_mol_K": -145.0, "parting": ["Al–F 1.79 Å, order 0.63", "Ti–Cl 4.37 Å, order 0.00"], "forming": ["Al–Cl 2.07 Å, order 1.24", "Ti–F 1.98 Å, order 0.41"], "other_bonds_between_the_two": ["F–Ti 2.08 Å, order 0.35"], "charge_on_the_first_reactants_atoms_e": -0.05}, {"what": "an intermediate with both the old and the new bonds", "enthalpy_over_the_free_reactants_at_298_K_kJ_mol": {"ωB97M-V": -91.5, "PW6B95-D3(BJ)": -93.4, "PBE0-D3(BJ)": -90.3, "r²SCAN-D4": -95.7, "range": "5.4 kJ/mol, 6% of their mean size", "signs": "agree"}, "entropy_at_298_K_J_mol_K": -148.5, "parting": ["Al–F 1.75 Å, order 0.69", "Ti–Cl 2.42 Å, order 0.65"], "forming": ["Al–Cl 2.23 Å, order 0.69", "Ti–F 2.06 Å, order 0.35"], "charge_on_the_first_reactants_atoms_e": -0.16}]}], "rates": {"no_saddle": "The methods enter only by the reaction's free energy, so their agreement says nothing of the rate's error.", "°C": [100, 200, 300, 400], "log10_rate_constant_cm3_per_molecule_and_s": {"ωB97M-V": [-9.5, -9.5, -9.5, -9.4], "PW6B95-D3(BJ)": [-9.6, -9.5, -9.5, -9.4], "PBE0-D3(BJ)": [-9.6, -9.5, -9.5, -9.4], "r²SCAN-D4": [-9.5, -9.5, -9.5, -9.4], "CCSD(T)": [-10.0, -9.8, -9.7, -9.6], "range": [0.5, 0.3, 0.2, 0.2]}, "ωB97M-V_log10_chance_per_collision": [0.0, 0.0, 0.0, 0.0], "ωB97M-V_limited_at_300_°C_by": "the reactants' meeting, so this is only a ceiling, and the need to line up can make the real rate far lower"}, "run_times": ["search over shapes, conformers and spins, with the learned potential OrbMol-v2, 4 runs (4 to 5 atoms): 13 to 18 s each on 4 vCPUs (AMD EPYC, Intel Xeon).", "ωB97X-D3(BJ) relaxations and vibrations, and single points in four functionals, in PySCF, 2 runs (4 atoms): 55 to 58 s each on 4 vCPUs (AMD EPYC).", "ωB97X-D3(BJ) relaxations and vibrations, and single points in four functionals, in PySCF, 2 runs (5 atoms): 141 to 186 s each on 8 vCPUs (AMD EPYC).", "search for a reaction's path, with the learned potential OrbMol-v2 (9 atoms): 187 s on 16 vCPUs (AMD EPYC).", "ωB97X-D3(BJ) single points along a path, in PySCF, 2 runs (9 atoms): 271 to 609 s each on 16 vCPUs (AMD EPYC).", "ωB97X-D3(BJ) relaxation of a complex, its vibrations, and single points in four functionals, in PySCF, 2 runs (9 atoms): 583 to 807 s each on 16 vCPUs (AMD EPYC).", "CCSD(T) in a triple-zeta basis, and MP2 in that and a quadruple-zeta one, in PySCF, 2 runs (4 atoms): 43 to 60 s each on 4 vCPUs (AMD EPYC).", "CCSD(T) in a triple-zeta basis, and MP2 in that and a quadruple-zeta one, in PySCF, 2 runs (5 atoms): 345 to 423 s each on 8 vCPUs (AMD EPYC)."]}